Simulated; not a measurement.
{"material": "amorphous Si₅₂Y₂₅Sr₂₃ oxynitride with 5% N", "family": "silicate, aluminate and oxynitride glasses", "design": {"Al": 0, "Mg": 0, "Sr": 23, "La": 0, "Y": 25, "Sc": 0, "Ta": 0, "Ti": 0, "nitrogen": 5}, "nominal_atomic_percent": {"Si": 19.96, "Y": 9.6, "Sr": 8.83, "O": 58.53, "N": 3.08}, "method": "One small cell of this glass, which a learned potential quenched from the melt. r²SCAN in the DFT code relaxed the atoms without spin, in a cell whose volume the potential had set, and HSE06 was run on the result. A gap lies between a cell's highest filled and lowest empty levels at Γ, so tail and defect states count. The formation energy is from the elements' crystals and O₂ and N₂ molecules, with no correction. The quench is many orders of magnitude faster than any real melt's, and the glass has no hydrogen or pores, so a deposited film may be denser or lighter. This composition may crystallise, unmix or lose nitrogen when it is really melted.", "check_against_measurements": "None of these values has been checked against measurements.", "atoms_in_the_cell": {"N": 2, "O": 46, "Si": 15, "Sr": 7, "Y": 8}, "shows_crystalline_order": false, "formation_energy_ev_per_atom": -3.207, "r2scan_gap_ev": 4.154, "hse06_gap_ev": 5.128, "relaxation": {"converged": true, "steps": 6, "energy_change_ev": -0.094, "largest_force_left_ev_per_angstrom": 0.052}, "structure_from_the_learned_potential": {"cubic_cell_side_angstrom": 10.386, "positions_angstrom": {"N": [[4.495, 10.275, 4.868], [1.633, 6.251, 7.7]], "O": [[5.656, 0.647, 9.755], [7.959, 2.18, 2.618], [8.609, 7.358, 1.997], [7.068, 2.157, 5.033], [3.002, 3.895, 7.57], [8.271, 4.704, 7.202], [7.832, 5.597, 9.816], [2.259, 2.422, 0.431], [1.256, 8.677, 8.959], [0.329, 6.46, 3.451], [1.092, 8.857, 6.226], [5.444, 7.673, 4.943], [7.875, 2.97, 9.313], [6.964, 9.634, 4.271], [5.924, 4.651, 8.367], [9.493, 1.124, 8.091], [8.874, 4.058, 4.341], [1.382, 0.76, 2.291], [3.54, 4.904, 2.739], [5.542, 4.477, 0.9], [10.006, 2.09, 0.223], [6.241, 5.357, 3.334], [3.701, 5.761, 5.829], [5.024, 6.858, 1.667], [3.977, 1.256, 2.053], [10.111, 9.121, 3.393], [0.699, 6.34, 10.372], [9.636, 1.404, 4.371], [3.87, 1.143, 7.307], [1.991, 8.339, 1.27], [2.165, 1.149, 5.296], [9.693, 7.557, 7.45], [2.64, 0.042, 10.306], [0.902, 4.019, 9.328], [8.229, 0.384, 10.362], [2.912, 7.666, 4.158], [1.254, 4.486, 5.68], [3.121, 5.455, 10.001], [6.567, 9.888, 1.753], [6.63, 8.573, 9.795], [3.802, 8.244, 6.751], [0.623, 4.079, 1.713], [8.531, 7.286, 4.593], [4.335, 2.546, 4.881], [3.794, 8.184, 9.606], [6.434, 9.441, 6.828]], "Si": [[7.545, 4.503, 8.642], [0.832, 3.23, 0.381], [5.037, 5.27, 2.23], [3.792, 1.22, 5.664], [3.855, 7.359, 5.424], [1.642, 5.561, 9.319], [6.676, 10.045, 0.137], [5.782, 9.3, 5.361], [2.424, 5.077, 6.671], [8.421, 2.506, 4.226], [2.624, 1.007, 1.248], [0.921, 7.875, 7.518], [8.846, 1.647, 9.445], [9.553, 7.57, 3.339], [2.402, 8.791, 10.179]], "Sr": [[4.479, 2.932, 9.425], [1.296, 2.1, 7.379], [8.87, 9.757, 6.106], [9.07, 7.653, 9.857], [5.911, 4.284, 5.706], [8.262, 4.605, 1.797], [2.094, 3.129, 3.71]], "Y": [[6.629, 7.77, 2.955], [1.937, 6.273, 1.951], [4.746, 9.653, 8.212], [5.803, 1.113, 3.322], [1.87, 9.564, 4.249], [5.232, 6.377, 9.884], [9.526, 0.605, 2.259], [9.631, 5.623, 5.745]]}}, "structure_relaxed_by_dft": {"cubic_cell_side_angstrom": 10.386, "positions_angstrom": {"N": [[4.484, 10.282, 4.866], [1.662, 6.256, 7.714]], "O": [[5.645, 0.656, 9.786], [7.971, 2.194, 2.601], [8.596, 7.382, 2.005], [7.059, 2.166, 5.0], [3.035, 3.883, 7.563], [8.31, 4.699, 7.24], [7.806, 5.604, 9.824], [2.266, 2.424, 0.409], [1.257, 8.686, 8.95], [0.333, 6.46, 3.429], [1.091, 8.833, 6.214], [5.437, 7.69, 4.959], [7.877, 2.977, 9.316], [6.951, 9.634, 4.273], [5.931, 4.645, 8.348], [9.503, 1.153, 8.082], [8.894, 4.034, 4.352], [1.38, 0.753, 2.274], [3.55, 4.897, 2.72], [5.542, 4.477, 0.888], [10.013, 2.091, 0.215], [6.243, 5.34, 3.319], [3.7, 5.764, 5.826], [5.026, 6.86, 1.66], [3.956, 1.273, 2.04], [10.102, 9.11, 3.408], [0.691, 6.343, 10.36], [9.602, 1.365, 4.352], [3.879, 1.151, 7.303], [1.96, 8.341, 1.267], [2.163, 1.166, 5.3], [9.709, 7.54, 7.463], [2.661, 0.03, 10.297], [0.897, 4.017, 9.314], [8.229, 0.383, 10.345], [2.911, 7.688, 4.188], [1.269, 4.488, 5.701], [3.101, 5.436, 10.047], [6.594, 9.893, 1.757], [6.614, 8.581, 9.802], [3.79, 8.239, 6.791], [0.636, 4.067, 1.698], [8.553, 7.274, 4.605], [4.329, 2.543, 4.868], [3.785, 8.174, 9.624], [6.418, 9.462, 6.832]], "Si": [[7.54, 4.509, 8.651], [0.839, 3.228, 0.362], [5.04, 5.272, 2.216], [3.784, 1.227, 5.665], [3.854, 7.368, 5.453], [1.642, 5.56, 9.323], [6.67, 10.05, 0.14], [5.772, 9.313, 5.368], [2.444, 5.075, 6.686], [8.418, 2.494, 4.208], [2.615, 1.011, 1.227], [0.926, 7.871, 7.519], [8.851, 1.659, 9.434], [9.552, 7.558, 3.339], [2.392, 8.783, 10.179]], "Sr": [[4.499, 2.969, 9.471], [1.327, 2.089, 7.422], [8.866, 9.701, 6.063], [9.055, 7.644, 9.831], [5.897, 4.26, 5.699], [8.259, 4.599, 1.775], [2.11, 3.141, 3.708]], "Y": [[6.615, 7.781, 2.962], [1.945, 6.267, 1.923], [4.736, 9.676, 8.229], [5.782, 1.127, 3.334], [1.877, 9.571, 4.266], [5.223, 6.404, 9.882], [9.512, 0.585, 2.258], [9.642, 5.598, 5.755]]}}, "run_times": ["a learned potential's quench at 7 K/ps in LAMMPS, 4 melts to a run, 4 runs (399 to 401 atoms): 2,918 to 4,531 s each on 4 vCPUs (AMD EPYC, Intel Xeon).", "a learned potential's quench of 6 small cells in LAMMPS (81 atoms): 223 s on 4 vCPUs (Intel Xeon).", "r²SCAN relaxation, 6 runs (78 to 81 atoms): 24 to 45 s each on 16 vCPUs (AMD EPYC, Intel Xeon).", "r²SCAN single point, 6 runs (78 to 81 atoms): 6 to 19 s each on 16 vCPUs (AMD EPYC, Intel Xeon).", "HSE06 single point, 6 runs (78 to 81 atoms): 13 to 42 s each on 16 vCPUs (AMD EPYC, Intel Xeon)."]}